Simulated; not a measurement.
{"subject": "Diffusion of C along the coincidence interface of Mo(110) with Ru(0001)", "series": ["Solutes and the host's own atoms diffusing along the coincidence interface of Mo(110) with Ru(0001), in which the moving element changes", "Diffusion of C along interfaces of Mo (bcc), in which the liner or cap changes"], "method": "Plane-wave PAW r²SCAN, at a cutoff of 450 eV, with no spin–orbit coupling, zero-point energy, tunnelling or entropy. The periodic cell has 154 sites and one defect, 9.5 Å from its images. Its size is fixed, as are the atoms at its second interface, 13.3 Å away through the Mo and 8.7 Å on the other side. The perfect crystal's cell has 128 sites, and meshes that are about as dense. A learned potential proposed the defect's forms and the hops between them, some of several atoms at once, from 4.5 Å into the Mo, where heights are negative, to 1.0 Å beyond the interface. The guest wasn't tried on the sites of the Ru or inside that, where it may lie lower. An optimiser of ours then relaxed on r²SCAN's forces the forms that might be lowest, and the forms and saddles of the lowest routes, aiming at 0.03 eV/Å, on 4 k-points and with a Gaussian smearing of 0.25 eV. Those runs had no spin. Hops in which atoms pass from site to site in a ring round the cell were left out. Each relaxed hop was traced from end to end, in steps that move no atom by more than about 1 Å, so a short one may have no points but its ends and its top. No frequencies were calculated. Each energy is a single point on 24 k-points, with a search for lower electronic states, extrapolated from a smearing of 0.15 eV. There the program solves a few k-points and interpolates to the rest, and the search's trials take a coarser mesh. The other methods are such single points on r²SCAN's deciding structures, on 24 k-points, scaled to their own volume of Mo: PBEsol (390 eV, lengths × 0.9932) and RPBE (390 eV, lengths × 1.008). Lengths, charges and moments are r²SCAN's. A route is a chain of hops that carries C on without end, at least partly along the named direction, and its migration barrier is its highest point over that defect's lowest form. Each activation energy counts from the lowest state in its own cell, so where the interface binds the mover it can have a higher one than the crystal and still carry more. An activation energy adds the cost of forming that defect from the lowest state of C in the same cell, with the host's atoms taken from or given to the perfect crystal. C was made to travel only as an interstitial.", "known_errors": "In random cases without a gap, a second search, twice as hard and on another potential, changed the easiest direction's value by 0.03 eV on average (2% of the mean value), and by over 0.1 eV in 4 of 32, and the other direction's by 0.02 eV on average (1% of the mean value), and by over 0.1 eV in 3 of 32. In tests, mostly of metals' grain boundaries, a new search in a cell of about twice the area changed the easiest direction's value by 0.15 eV on average (8% of the mean value), and by over 0.1 eV in 7 of 12, and the other direction's by 0.13 eV on average (6% of the mean value), and by over 0.1 eV in 3 of 11. One ordered boundary or interface at 0 K isn't a real one, which is more disordered and has many routes.", "lab_check": "This sort missed its lab check, of activation energies along wires' interfaces. Differences between liners or caps were off by 0.39 eV, or 128% of their measured size. Real liners and caps are often amorphous, and ours are crystals.", "clean_interface": {"method": "r²SCAN", "surface_cells_of_wire_and_partner": [15, 16], "angle_between_their_shortest_lattice_vectors_deg": 24.7, "wire_strain_percent": 0, "partner_principal_strains_percent": [3.0, 0.9], "wire_thickness_A": 13.3, "partner_thickness_A": 8.6, "wire_atoms_in_a_full_layer": 15, "wire_atoms_added_at_the_interface": 0, "wires_outer_layers": [{"atoms": 15, "spacing_from_the_partners_first_layer_A": 2.27}], "pairs_across_the_interface": {"Mo-Ru": {"shortest_A": 2.43, "within_3.6_A": {"pairs_per_nm2": 51.3, "mean_A": 2.94}}}, "work_of_separation_J_m2": 4.95, "work_of_parting_one_layer_within_the_wire_J_m2": 5.99, "found_by": "learned potentials' searches over translations and the number of the wire's atoms, with the lowest forms relaxed in r²SCAN. The orientation and termination were chosen, and the interface was kept sharp."}, "in_the_perfect_crystal": [{"defect": "C on a site", "searched": {"PET-MAD": {"starts": 5, "forms": 1}, "r²SCAN": {"forms": 1}}, "forms": [{"form": "A", "C": {"neighbours_A": {"Mo": [2.12, 2.12, 2.12, 2.12, 2.12]}, "next_atom_beyond_those_A": 3.42, "Voronoi_volume_A3": 13.0, "from_the_nearest_Mo_site_A": 1.31, "Bader_charge_e": -1.35}, "over_the_lowest_form_eV": {"r²SCAN": 0.0}}], "lowest_form_over_the_lowest_state_of_C_here_eV": {"r²SCAN": 1.39, "PBEsol": 1.29, "RPBE": 1.24}}, {"defect": "C as an interstitial", "searched": {"PET-MAD": {"starts": 18, "forms": 1, "paths": 9}, "r²SCAN": {"forms": 1, "paths": 1}}, "forms": [{"form": "A", "C": {"neighbours_A": {"Mo": [1.94, 1.94, 2.18, 2.18, 2.18, 2.18]}, "next_atom_beyond_those_A": 3.54, "Voronoi_volume_A3": 9.2, "Bader_charge_e": -1.55}, "over_the_lowest_form_eV": {"r²SCAN": 0.0}}], "lowest_form_over_the_lowest_state_of_C_here_eV": {"r²SCAN": 0.0, "PBEsol": 0.0, "RPBE": 0.0}, "main_hops": [{"hop": 1, "between_forms": ["A", "A"], "atoms_that_move_A": [["C", 1.58]], "C_at_the_top": {"neighbours_A": {"Mo": [1.98, 1.99, 1.99, 1.99]}, "next_atom_beyond_those_A": 2.82, "Voronoi_volume_A3": 10.2, "Bader_charge_e": -1.39}, "top_over_its_two_ends_eV": {"r²SCAN": [1.32, 1.32]}, "top_over_the_lowest_form_eV": {"r²SCAN": 1.32}}], "lowest_route_in_any_direction": {"hops_in_a_repeat": 2, "repeat_A": 3.15, "highest_hop": 1, "migration_barrier_eV": {"r²SCAN": 1.32, "PBEsol": 1.33, "RPBE": 1.24}}}], "at_the_interface": [{"defect": "C on a site", "searched": {"PET-MAD": {"starts": 34, "forms": 18}, "r²SCAN": {"forms": 2}}, "forms": [{"form": "A", "C": {"height_A": -1.77, "neighbours_A": {"Ru": [2.07], "Mo": [2.15, 2.2, 2.21, 2.27, 2.28]}, "next_atom_beyond_those_A": 3.29, "Voronoi_volume_A3": 11.2, "from_the_nearest_Mo_site_A": 0.99, "Bader_charge_e": -1.3}, "host_atoms_well_off_their_sites": 1, "over_the_lowest_form_eV": {"r²SCAN": 0.0}}], "lowest_form_over_the_lowest_state_of_C_here_eV": {"r²SCAN": 1.53, "PBEsol": 1.45, "RPBE": 1.28}}, {"defect": "C as an interstitial", "searched": {"PET-MAD": {"starts": 220, "forms": 64, "paths": 391}, "r²SCAN": {"forms": 11, "paths": 8, "further_tops_looked_at": 4}}, "forms": [{"form": "A", "C": {"height_A": 0.1, "neighbours_A": {"Ru": [1.97, 2.02, 2.06], "Mo": [2.07, 2.17, 2.33]}, "next_atom_beyond_those_A": 2.9, "Voronoi_volume_A3": 9.3, "Bader_charge_e": -1.13}, "over_the_lowest_form_eV": {"r²SCAN": 0.0}}, {"form": "B", "C": {"height_A": 0.12, "neighbours_A": {"Ru": [1.96, 1.98, 2.07], "Mo": [2.07, 2.16, 2.3]}, "next_atom_beyond_those_A": 3.18, "Voronoi_volume_A3": 9.4, "Bader_charge_e": -1.12}, "over_the_lowest_form_eV": {"r²SCAN": 0.04}}, {"form": "C", "C": {"height_A": 0.09, "neighbours_A": {"Ru": [1.98, 2.02, 2.11], "Mo": [2.09, 2.11, 2.24]}, "next_atom_beyond_those_A": 3.23, "Voronoi_volume_A3": 9.4, "Bader_charge_e": -1.15}, "over_the_lowest_form_eV": {"r²SCAN": 0.46}}, {"form": "D", "C": {"height_A": 0.09, "neighbours_A": {"Ru": [1.95, 2.07, 2.1], "Mo": [2.03, 2.19, 2.26]}, "next_atom_beyond_those_A": 3.07, "Voronoi_volume_A3": 9.4, "Bader_charge_e": -1.15}, "over_the_lowest_form_eV": {"r²SCAN": 0.5}}, {"form": "E", "C": {"height_A": 0.01, "neighbours_A": {"Ru": [1.95, 2.11, 2.11], "Mo": [2.01, 2.14, 2.53, 2.53]}, "next_atom_beyond_those_A": 3.34, "Voronoi_volume_A3": 9.4, "Bader_charge_e": -1.15}, "over_the_lowest_form_eV": {"r²SCAN": 0.56}}, {"form": "F", "C": {"height_A": 0.11, "neighbours_A": {"Ru": [1.92, 2.06, 2.09], "Mo": [2.0, 2.19, 2.34]}, "next_atom_beyond_those_A": 3.14, "Voronoi_volume_A3": 9.5, "Bader_charge_e": -1.12}, "over_the_lowest_form_eV": {"r²SCAN": 0.9}}, {"form": "G", "C": {"height_A": 0.22, "neighbours_A": {"Ru": [1.94, 1.95, 2.02], "Mo": [2.03, 2.17]}, "next_atom_beyond_those_A": 2.95, "Voronoi_volume_A3": 9.8, "Bader_charge_e": -1.02}, "over_the_lowest_form_eV": {"r²SCAN": 0.91}}, {"form": "H", "C": {"height_A": 0.1, "neighbours_A": {"Ru": [1.89, 2.08, 2.09], "Mo": [1.97, 2.3]}, "next_atom_beyond_those_A": 2.59, "Voronoi_volume_A3": 9.5, "Bader_charge_e": -1.11}, "over_the_lowest_form_eV": {"r²SCAN": 1.04}}], "lowest_form_over_the_lowest_state_of_C_here_eV": {"r²SCAN": 0.0, "PBEsol": 0.0, "RPBE": 0.0}, "main_hops": [{"hop": 1, "between_forms": ["G", "C"], "atoms_that_move_A": [["C", 1.78]], "C_at_the_top": {"height_A": -0.02, "neighbours_A": {"Ru": [1.89, 2.04], "Mo": [1.97, 2.22]}, "next_atom_beyond_those_A": 2.47, "Voronoi_volume_A3": 9.6, "Bader_charge_e": -1.13}, "top_over_its_two_ends_eV": {"r²SCAN": [0.17, 0.63]}, "top_over_the_lowest_form_eV": {"r²SCAN": 1.08}}, {"hop": 2, "between_forms": ["H", "F"], "atoms_that_move_A": [["C", 1.3]], "C_at_the_top": {"height_A": -0.04, "neighbours_A": {"Ru": [1.9, 2.0], "Mo": [2.02, 2.14, 2.17]}, "next_atom_beyond_those_A": 2.66, "Voronoi_volume_A3": 9.6, "Bader_charge_e": -1.13}, "top_over_its_two_ends_eV": {"r²SCAN": [0.3, 0.45]}, "top_over_the_lowest_form_eV": {"r²SCAN": 1.35}}, {"hop": 3, "between_forms": ["G", "D"], "atoms_that_move_A": [["C", 1.79]], "C_at_the_top": {"height_A": 0.19, "neighbours_A": {"Ru": [1.87, 2.01], "Mo": [1.99]}, "next_atom_beyond_those_A": 2.21, "Voronoi_volume_A3": 9.9, "Bader_charge_e": -1.03}, "top_over_its_two_ends_eV": {"r²SCAN": [0.48, 0.89]}, "top_over_the_lowest_form_eV": {"r²SCAN": 1.39}}, {"hop": 4, "between_forms": ["E", "H"], "atoms_that_move_A": [["C", 2.24]], "C_at_the_top": {"height_A": 0.71, "neighbours_A": {"Ru": [1.86, 1.9, 1.9], "Mo": [2.05]}, "next_atom_beyond_those_A": 2.51, "Voronoi_volume_A3": 9.9, "Bader_charge_e": -0.87}, "top_over_its_two_ends_eV": {"r²SCAN": [1.08, 0.59]}, "top_over_the_lowest_form_eV": {"r²SCAN": 1.64}}], "lowest_route_along_[-111]": {"hops_in_a_repeat": 8, "repeat_A": {"[-111]": 5.46, "[1-12]": 7.72}, "highest_hop": 4, "migration_barrier_eV": {"r²SCAN": 1.64, "PBEsol": 1.82, "RPBE": 1.6}}, "lowest_route_along_[1-12]": {"hops_in_a_repeat": 8, "repeat_A": {"[-111]": 5.46, "[1-12]": 7.72}, "highest_hop": 4, "migration_barrier_eV": {"r²SCAN": 1.64, "PBEsol": 1.82, "RPBE": 1.6}}}], "result": {"in the perfect crystal": {"carried_in_r²SCAN_by": "C as an interstitial", "activation_energy_eV": {"r²SCAN": 1.32, "PBEsol": 1.33, "RPBE": 1.24}}, "along [-111]": {"carried_in_r²SCAN_by": "C as an interstitial", "activation_energy_eV": {"r²SCAN": 1.64, "PBEsol": 1.82, "RPBE": 1.6}}, "along [1-12]": {"carried_in_r²SCAN_by": "C as an interstitial", "activation_energy_eV": {"r²SCAN": 1.64, "PBEsol": 1.82, "RPBE": 1.6}}, "segregation_energy_eV_negative_if_bound": {"r²SCAN": -1.24, "PBEsol": -1.23, "RPBE": -1.07}, "easiest_top_over_the_lowest_state_in_the_perfect_crystal_eV": {"r²SCAN": 0.4, "PBEsol": 0.59, "RPBE": 0.53}, "easiest_direction_less_the_perfect_crystal_eV": {"r²SCAN": 0.32, "PBEsol": 0.48, "RPBE": 0.36}, "agreement": "The methods agree on the sign. In r²SCAN, PBEsol and RPBE the activation energy is higher along the interface. They span 0.16 eV, or 33% of the largest.", "with_the_segregation_energy_counted": {"about": "That difference plus the segregation energy is the change in the activation energy of the flux of C, while it's dilute and in equilibrium with the perfect crystal. A strongly bound one soon fills its sites, and then gains less.", "easiest_direction_less_the_perfect_crystal_eV": {"r²SCAN": -0.92, "PBEsol": -0.75, "RPBE": -0.71}, "agreement": "The methods agree on the sign. In r²SCAN, PBEsol and RPBE that flux has a lower activation energy along the interface. They span 0.21 eV, or 23% of the largest."}, "log10_rates": {"about": "The common logarithm of (kT/h) exp(−E/kT), per second, with that activation energy as E. The prefactor is assumed, and entropies and correlation are left out, so it may be off by a few powers of ten.", "at_100_C": {"easiest direction": {"r²SCAN": -9.3, "PBEsol": -11.7, "RPBE": -8.7, "spread": 3.0}, "perfect crystal": {"r²SCAN": -4.9, "PBEsol": -5.1, "RPBE": -3.9, "spread": 1.2}}, "at_400_C": {"easiest direction": {"r²SCAN": 0.9, "PBEsol": -0.5, "RPBE": 1.2, "spread": 1.7}, "perfect crystal": {"r²SCAN": 3.3, "PBEsol": 3.2, "RPBE": 3.9, "spread": 0.7}}}}, "structures": {"of": "C as an interstitial, at the interface, relaxed in r²SCAN", "cell_A": [[-5.4571, -7.7175, 0.0], [11.8238, -2.5725, 0.0], [-0.0549, -0.0776, 21.9907]], "interface_at_z_A": 11.0, "symbols": "Mo Mo Mo Mo Mo Mo Mo Mo Mo Mo Mo Mo Mo Mo Mo Ru Ru Ru Ru Ru Ru Ru Ru Ru Ru Ru Ru Ru Ru Ru Ru Mo Mo Mo Mo Mo Mo Mo Mo Mo Mo Mo Mo Mo Mo Mo Mo Mo Mo Mo Mo Mo Mo Mo Mo Mo Mo Mo Mo Mo Mo Mo Mo Mo Mo Mo Mo Mo Mo Mo Mo Mo Mo Mo Mo Mo Mo Mo Mo Mo Mo Mo Mo Mo Mo Mo Mo Mo Mo Mo Mo Mo Mo Mo Mo Mo Mo Mo Mo Mo Mo Mo Mo Mo Mo Mo Ru Ru Ru Ru Ru Ru Ru Ru Ru Ru Ru Ru Ru Ru Ru Ru Ru Ru Ru Ru Ru Ru Ru Ru Ru Ru Ru Ru Ru Ru Ru Ru Ru Ru Ru Ru Ru Ru Ru Ru Ru Ru Ru Ru Ru Ru Ru Ru C", "lowest_form_A": [[-9.6, 2.37, 20.7], [1.36, 2.37, 20.7], [-6.78, 2.48, 20.73], [-7.78, 4.97, 20.73], [3.18, 4.98, 20.74], [-4.1, 2.36, 20.73], [-5.05, 4.92, 20.72], [-5.85, 7.53, 20.72], [4.89, 7.47, 20.71], [-1.38, 2.41, 20.74], [-2.33, 5.04, 20.72], [-3.19, 7.56, 20.73], [0.4, 4.86, 20.71], [-0.48, 7.5, 20.7], [2.23, 7.55, 20.7], [-4.12, 8.64, 18.44], [-11.72, 2.64, 18.4], [0.66, 8.27, 18.49], [-7.13, 1.98, 18.39], [-9.25, 3.71, 18.49], [0.15, 2.76, 18.44], [-2.31, 1.55, 18.52], [-4.58, 3.24, 18.42], [-6.79, 4.8, 18.42], [2.68, 3.8, 18.52], [-1.99, 4.21, 18.43], [-4.28, 6.01, 18.56], [-6.74, 7.57, 18.43], [3.0, 6.54, 18.44], [0.48, 5.59, 18.4], [-1.85, 7.04, 18.44], [-4.96, 8.91, 0.94], [0.49, 1.18, 0.94], [-2.23, 8.92, 0.94], [-8.61, 3.76, 0.94], [2.31, 3.76, 0.95], [-4.96, 1.19, 0.94], [-5.87, 3.77, 0.97], [-6.78, 6.33, 0.96], [4.13, 6.33, 0.96], [-2.24, 1.18, 0.95], [-3.15, 3.77, 0.96], [-4.05, 6.34, 0.96], [-0.42, 3.76, 0.96], [-1.32, 6.34, 0.94], [1.39, 6.33, 0.94], [-5.86, 7.64, 3.17], [5.05, 7.63, 3.16], [-3.14, 7.64, 3.17], [-9.5, 2.49, 3.17], [1.41, 2.48, 3.17], [-0.41, 7.64, 3.17], [-6.78, 2.49, 3.17], [-7.68, 5.06, 3.17], [3.23, 5.06, 3.17], [2.32, 7.63, 3.17], [-4.05, 2.49, 3.17], [-4.96, 5.06, 3.18], [-1.32, 2.49, 3.17], [-2.23, 5.07, 3.17], [0.5, 5.06, 3.16], [-6.76, 6.36, 5.4], [4.16, 6.36, 5.39], [-4.04, 6.37, 5.4], [-4.95, 8.93, 5.4], [0.51, 1.21, 5.39], [-1.31, 6.36, 5.39], [-2.22, 8.94, 5.4], [-8.58, 3.78, 5.39], [2.33, 3.78, 5.38], [1.42, 6.37, 5.37], [-4.95, 1.22, 5.39], [-5.86, 3.79, 5.4], [-2.22, 1.22, 5.38], [-3.13, 3.8, 5.4], [-0.4, 3.78, 5.38], [-7.67, 5.09, 7.62], [3.25, 5.09, 7.6], [-4.93, 5.09, 7.63], [-5.84, 7.66, 7.63], [5.07, 7.66, 7.61], [-2.22, 5.09, 7.61], [-3.12, 7.67, 7.63], [-9.49, 2.51, 7.63], [1.44, 2.5, 7.6], [0.53, 5.08, 7.57], [-0.39, 7.67, 7.61], [-6.76, 2.52, 7.6], [2.35, 7.68, 7.57], [-4.02, 2.52, 7.62], [-1.3, 2.51, 7.59], [-8.62, 3.8, 9.85], [2.41, 3.8, 9.84], [-5.88, 3.76, 9.83], [-6.71, 6.42, 9.87], [4.08, 6.4, 9.83], [-3.08, 3.87, 9.86], [-4.03, 6.37, 9.88], [-4.94, 8.92, 9.88], [0.52, 1.24, 9.82], [-0.33, 3.78, 9.75], [-1.35, 6.38, 9.82], [-2.15, 9.04, 9.84], [1.44, 6.41, 9.74], [-4.9, 1.2, 9.85], [-2.19, 1.28, 9.85], [-2.62, 8.34, 12.13], [-10.27, 2.45, 12.1], [2.29, 7.95, 12.03], [-5.58, 1.94, 12.14], [-7.68, 3.46, 12.16], [1.73, 2.49, 12.02], [-0.71, 1.41, 12.14], [-3.02, 2.91, 12.15], [-5.22, 4.69, 12.05], [-7.62, 6.18, 12.16], [-0.59, 4.08, 12.3], [-2.77, 5.7, 12.15], [-5.08, 7.34, 12.14], [-7.19, 8.93, 12.2], [2.08, 5.25, 12.15], [-0.29, 6.97, 12.15], [-4.16, 8.66, 14.25], [0.0, -0.0, 14.25], [0.67, 8.21, 14.24], [-7.11, 2.01, 14.24], [-9.31, 3.69, 14.25], [0.22, 2.69, 14.28], [-2.31, 1.54, 14.29], [-4.59, 3.2, 14.23], [-6.82, 4.79, 14.24], [2.67, 3.8, 14.28], [-2.13, 4.28, 14.29], [-4.32, 5.94, 14.28], [-6.64, 7.49, 14.27], [2.96, 6.55, 14.24], [0.46, 5.48, 14.28], [-1.84, 7.01, 14.26], [-2.57, 8.44, 16.31], [-10.2, 2.4, 16.3], [2.24, 7.98, 16.34], [-5.5, 1.92, 16.33], [-7.73, 3.5, 16.33], [1.78, 2.52, 16.34], [-0.73, 1.43, 16.34], [-3.01, 2.99, 16.35], [-5.23, 4.67, 16.3], [-7.55, 6.21, 16.35], [-0.46, 4.18, 16.34], [-2.75, 5.73, 16.36], [-5.06, 7.36, 16.34], [4.55, 6.43, 16.34], [2.06, 5.27, 16.34], [-0.26, 6.94, 16.31], [0.31, 5.35, 11.1]], "top_of_the_easiest_route_A": [[-9.6, 2.37, 20.7], [1.36, 2.37, 20.7], [-6.78, 2.48, 20.73], [-7.78, 4.97, 20.73], [3.18, 4.98, 20.74], [-4.1, 2.36, 20.73], [-5.05, 4.92, 20.72], [-5.85, 7.53, 20.72], [4.89, 7.47, 20.71], [-1.38, 2.41, 20.74], [-2.33, 5.04, 20.72], [-3.19, 7.56, 20.73], [0.4, 4.86, 20.71], [-0.48, 7.5, 20.7], [2.23, 7.55, 20.7], [-4.12, 8.64, 18.44], [-11.72, 2.64, 18.4], [0.66, 8.27, 18.49], [-7.13, 1.98, 18.39], [-9.25, 3.71, 18.49], [0.15, 2.76, 18.44], [-2.31, 1.55, 18.52], [-4.58, 3.24, 18.42], [-6.79, 4.8, 18.42], [2.68, 3.8, 18.52], [-1.99, 4.21, 18.43], [-4.28, 6.01, 18.56], [-6.74, 7.57, 18.43], [3.0, 6.54, 18.44], [0.48, 5.59, 18.4], [-1.85, 7.04, 18.44], [-4.96, 8.91, 0.94], [0.49, 1.17, 0.94], [-2.23, 8.91, 0.94], [-8.61, 3.76, 0.94], [2.31, 3.75, 0.95], [-4.96, 1.18, 0.94], [-5.87, 3.76, 0.97], [-6.78, 6.33, 0.96], [4.13, 6.32, 0.96], [-2.24, 1.18, 0.95], [-3.15, 3.76, 0.96], [-4.05, 6.34, 0.96], [-0.42, 3.75, 0.96], [-1.32, 6.33, 0.94], [1.4, 6.32, 0.94], [-5.86, 7.63, 3.17], [5.04, 7.62, 3.16], [-3.13, 7.63, 3.17], [-9.5, 2.48, 3.17], [1.41, 2.48, 3.17], [-0.41, 7.63, 3.17], [-6.77, 2.48, 3.17], [-7.69, 5.05, 3.17], [3.23, 5.05, 3.17], [2.32, 7.62, 3.17], [-4.04, 2.48, 3.17], [-4.96, 5.05, 3.17], [-1.32, 2.48, 3.17], [-2.22, 5.06, 3.17], [0.5, 5.05, 3.16], [-6.76, 6.35, 5.4], [4.14, 6.34, 5.39], [-4.04, 6.35, 5.4], [-4.95, 8.92, 5.39], [0.51, 1.2, 5.39], [-1.31, 6.34, 5.39], [-2.22, 8.93, 5.39], [-8.59, 3.78, 5.39], [2.33, 3.77, 5.39], [1.42, 6.34, 5.39], [-4.95, 1.2, 5.39], [-5.86, 3.78, 5.39], [-2.22, 1.2, 5.39], [-3.13, 3.78, 5.4], [-0.4, 3.77, 5.39], [-7.67, 5.08, 7.61], [3.24, 5.06, 7.6], [-4.94, 5.07, 7.62], [-5.86, 7.65, 7.61], [5.05, 7.64, 7.61], [-2.2, 5.07, 7.61], [-3.11, 7.66, 7.6], [-9.49, 2.5, 7.61], [1.42, 2.49, 7.61], [0.52, 5.06, 7.61], [-0.39, 7.65, 7.61], [-6.76, 2.5, 7.6], [2.34, 7.64, 7.61], [-4.02, 2.5, 7.61], [-1.31, 2.49, 7.6], [-8.63, 3.8, 9.85], [2.36, 3.8, 9.85], [-5.89, 3.73, 9.81], [-6.74, 6.38, 9.83], [4.08, 6.34, 9.84], [-3.1, 3.82, 9.83], [-3.98, 6.43, 9.75], [-4.93, 8.94, 9.82], [0.52, 1.2, 9.82], [-0.38, 3.7, 9.84], [-1.29, 6.36, 9.82], [-2.14, 9.03, 9.85], [1.42, 6.35, 9.82], [-4.91, 1.16, 9.85], [-2.2, 1.24, 9.85], [-2.61, 8.39, 12.17], [-10.28, 2.46, 12.08], [2.26, 7.94, 12.02], [-5.56, 1.91, 12.15], [-7.72, 3.44, 12.15], [1.72, 2.53, 12.02], [-0.71, 1.42, 12.15], [-2.98, 2.91, 12.13], [-5.37, 4.47, 12.22], [-7.65, 6.21, 12.13], [-0.44, 4.18, 12.22], [-2.5, 5.68, 12.13], [-5.19, 7.58, 12.13], [-7.29, 9.04, 12.22], [2.02, 5.28, 12.15], [-0.17, 6.89, 12.08], [-4.18, 8.68, 14.25], [0.0, 0.02, 14.27], [0.67, 8.2, 14.25], [-7.11, 2.01, 14.25], [-9.33, 3.7, 14.25], [0.2, 2.72, 14.26], [-2.31, 1.55, 14.3], [-4.56, 3.16, 14.25], [-6.88, 4.8, 14.25], [2.67, 3.81, 14.3], [-2.06, 4.26, 14.26], [-4.32, 5.96, 14.22], [-6.67, 7.53, 14.26], [2.94, 6.57, 14.26], [0.46, 5.48, 14.26], [-1.8, 7.0, 14.25], [-2.57, 8.44, 16.31], [-10.2, 2.4, 16.31], [2.24, 7.98, 16.33], [-5.5, 1.92, 16.34], [-7.74, 3.5, 16.34], [1.77, 2.53, 16.33], [-0.73, 1.44, 16.35], [-3.0, 3.0, 16.36], [-5.23, 4.67, 16.27], [-7.55, 6.22, 16.36], [-0.46, 4.19, 16.34], [-2.75, 5.72, 16.32], [-5.06, 7.36, 16.32], [4.55, 6.44, 16.34], [2.05, 5.27, 16.35], [-0.26, 6.94, 16.31], [-4.34, 5.94, 11.71]]}, "run_times": ["search for forms and paths on the learned potential PET-MAD, 10 runs (128 to 155 atoms): 2 to 359 s each on 8 vCPUs (AMD EPYC, Intel Xeon).", "search for forms and paths on the learned potential PET-MAD (155 atoms): 3,564 s on 16 vCPUs (AMD EPYC).", "force constants on the learned potential PET-MAD, from which DFT's optimiser starts, 8 runs (154 to 155 atoms): 64 to 228 s each on 8 vCPUs (AMD EPYC, Intel Xeon).", "r²SCAN relaxations of forms, paths and saddles in the DFT code, 9 runs (154 to 155 atoms): 28 to 89 s each on one H100.", "r²SCAN single point, with a search for lower electronic states, in the DFT code, 16 runs (128 to 155 atoms): 32 to 77 s each on one H100.", "PBEsol stresses of the perfect crystal, for its lattice, in the DFT code (1 atoms): 5 s on 16 vCPUs (AMD EPYC).", "PBEsol single point, with a search for lower electronic states, in the DFT code, 8 runs (128 to 155 atoms): 25 to 38 s each on one H100.", "RPBE stresses of the perfect crystal, for its lattice, in the DFT code (1 atoms): 4 s on 16 vCPUs (AMD EPYC).", "RPBE single point, with a search for lower electronic states, in the DFT code, 8 runs (128 to 155 atoms): 18 to 37 s each on one H100.", "r²SCAN single point, with a search for lower electronic states, in the DFT code (154 atoms): 64 s on one H200.", "r²SCAN relaxations of forms, paths and saddles in the DFT code, 3 runs (128 to 129 atoms): 424 to 1,476 s each on 8 vCPUs (AMD EPYC, Intel Xeon).", "r²SCAN single point, with a search for lower electronic states, in the DFT code (128 atoms): 265 s on 16 vCPUs (AMD EPYC).", "PBEsol single point, with a search for lower electronic states, in the DFT code (128 atoms): 24 s on one H200.", "RPBE single point, with a search for lower electronic states, in the DFT code (128 atoms): 18 s on one H200."]}